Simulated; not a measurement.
{"material": "P6/mmm NbB₂(10-11) on P4/nmm ThOS(001)", "family": "metals on semiconductors and insulators", "design": {"substrate": "ThOS", "film": "NbB2", "fit": 1}, "method": "One abrupt interface between two stoichiometric slabs in vacuum, at 0 K, with the film strained to the substrate. Indices are on the axes of each space group's standard setting. Each crystal was relaxed beforehand in r²SCAN+rVV10 in VASP. The learned potential PET-MAD ranked its faces and endings, and with D3 chose the arrangement, and but for magnetic metals and some other magnets set the film's thinning and inner displacements and each slab's far face, which DFT holds as they are. r²SCAN+rVV10 in our DFT code (PAW, 480 eV, dipole correction) relaxed up to 6 Å on each side of the interface, and the same atoms of each slab alone, for up to three pairs of endings. The values are those of the pair with the highest work of separation less the cost of its two cuts, which is the potential's less what the bare slabs gain in DFT. Band edges are those of the unstrained bulk crystals in HSE06, plus any spin–orbit shift from r²SCAN in VASP, lined up by the atoms' potentials in each slab's middle, and followed to the interface along any field there.", "check_against_measurements": {"summary": "The barriers were compared with published measurements on 249 pairs, whatever face was measured and with a pair's two barriers related by its measured gap, and were 0.45 eV off for electrons and 0.53 for holes (root mean square), with the largest misses on wide gaps. Their differences between two substrates under one metal beat predicting none, though for electrons only narrowly without the gaps of over 5 eV, but those between two metals on one substrate didn't: they were 0.44 eV off against 0.38, though 70% of those measured at 0.2 eV or more had the right sign. The works were compared with those of 62 pairs, mostly from liquid drops on ceramics or glass and then raised by 28% (the median by which the solid metals' calculated surface energies exceed their liquids' measured surface tensions), and were 0.76 J/m² too high on average, most of all on nitrides, SiC and diamond, and their differences were worse than predicting none (1.04 against 0.54 J/m²). The dipole is unchecked. Where two metals' barriers were calculated to differ by 0.65 eV or more, the measured difference was typically a third of that, so a ranking of metals is the calculation's, and may not hold in real contacts. The 25 electron barriers that were calculated at 0.6 eV or less, with 1.5 eV or more for holes, were 0.5 eV too low on average. About a fifth of the library was added after this comparison: most of its magnets, ordered alloys and semimetals, every crystal of over 24 atoms, and those with Pr, Nd or a noble gas. Eleven electron barriers with those metals, seven of them Cr's, were then 0.77 eV off, or 0.43 without Cr on BN, which was 2.2 eV too low. Three more were stopped unfinished.", "properties": {"electron barrier": {"bar": "missed, with an error in a change of substrate of 0.63 eV, against a bar of 0.40 and 1.31 for predicting no change", "least_change_taken_as_resolved": "0.65 eV"}, "hole barrier": {"bar": "missed, with an error in a change of substrate of 0.80 eV, against a bar of 0.40 and 1.71 for predicting no change", "least_change_taken_as_resolved": "0.8 eV"}}, "failed": {"a barrier's change between two metals on one substrate": "an error of 0.44 eV, against a bar of 0.40 and 0.38 for predicting no change", "work of separation": "an error in a change of 1.04 J/m², against a bar of 0.45 and 0.54 for predicting no change"}}, "known_limit": "Against measurements of liquid metals on crystals with a gap, this method's works of separation did worse than predicting no change. They are those of ideal, clean faces, and can be many times the measured ones, above all on diamond, SiC and nitrides.", "warnings": ["Nothing tests how far the two crystals would react in time, or whether this interface could be grown. Other faces, endings or oxygen contents can give very different values."], "caution": "Some of these results are doubtful; see the notes after them.", "substrate": {"formula": "ThOS", "space_group": "P4/nmm", "lattice_lengths_A": [3.967, 3.967, 6.753], "face": "(001)", "cells_in_the_ending": 1, "outer_planes_before_relaxing": "S, Th at 1.1 Å, O₂ at 2.4 Å", "on_the_relaxed_bare_face": "each element's outermost atom lies at a depth of 0.0 Å for S, 1.2 Å for Th and 2.5 Å for O", "hse06_gap_eV": 1.85, "r2scan_rvv10_gap_without_spin_orbit_coupling_eV": 1.46, "spin_orbit_coupling_included": true, "bare_ionisation_energy_eV": 6.82, "bare_electron_affinity_eV": 4.98}, "film": {"formula": "NbB2", "space_group": "P6/mmm", "lattice_lengths_A": [3.098, 3.098, 3.32], "face": "(10-11)", "cells_in_the_ending": 1, "outer_planes_before_relaxing": "B, Nb at 0.3 Å, B at 0.7 Å, B at 2.1 Å", "on_the_relaxed_bare_face": "each element's outermost atom lies at a depth of 0.0 Å for B and 0.4 Å for Nb", "note": "The lattice lengths are the unstrained crystal's, and the bare levels the strained film's.", "bare_work_function_eV": 4.41}, "fit": "6 cells of NbB₂(10-11) on 5 of ThOS(001), with [1-210] along [120], in 78.7 Å² and 228 atoms; the film is strained by +3.9% and −4.6% in the plane and +0.7% along its normal", "values": {"electron_barrier_eV": -0.3, "hole_barrier_eV": 2.14, "work_of_separation_J_per_m2": 0.98, "shortest_distance_across_A": 1.93, "interface_dipole_eV": -0.27}, "standard_errors": {"electron_barrier_eV": 0.3, "hole_barrier_eV": 0.3, "interface_dipole_eV": 0.3}, "definitions": {"electron_barrier_eV": "The substrate's conduction edge less the Fermi level.", "hole_barrier_eV": "The Fermi level less the substrate's valence edge.", "work_of_separation_J_per_m2": "The energy to part the interface into two relaxed slabs, with the film still strained.", "shortest_distance_across_A": "The shortest distance between an atom of the substrate and one of the film.", "interface_dipole_eV": "How far joining raises the film's levels against the substrate's, from where a common vacuum level puts them.", "standard_errors": "Rough allowances for tied endings, a field in a slab, charge in r²SCAN's bands or a semimetal's gap on the k-mesh. They aren't statistical, and leave out the method's own error."}, "search": ["the learned potential PET-MAD, with D3's dispersion, relaxed 32 placings, and has a work of separation of 1.26 J/m² for this one", "ThOS ends, before relaxing and in one cell of its face, in S, Th at 1.1 Å, O₂ at 2.4 Å", "NbB₂ ends, before relaxing and in one cell of its face, in B, Nb at 0.3 Å, B at 0.7 Å, B at 2.1 Å"], "other_endings": [], "bonding": "shortest distance across 1.93 Å (B–S, the film's atom first); contacts within 1.17 times their covalent radii and 0.7 Å of both atoms' shortest: B–S 3.8 per nm² at 1.93–2.04 Å, Nb–S 5.1 per nm² at 2.55–2.74 Å, B–Th 3.8 per nm² at 3.06–3.30 Å, Nb–Th 1.3 per nm² at 3.74 Å", "structure": {"cell_A": [[3.967, 7.934, 0.0], [-7.934, 3.967, 0.0], [0.0, 0.0, 51.2]], "symbols": "S Th O O Th S S Th O O Th S S Th O O Th S S Th O O Th S S Th O O Th S S Th O O Th S S Th O O Th S S Th O O Th S S Th O O Th S S Th O O Th S S Th O O Th S S Th O O Th S S Th O O Th S S Th O O Th S S Th O O Th S S Th O O Th S S Th O O Th S S Th O O Th S S Th O O Th S S Th O O Th S B Nb B B Nb B B Nb B B Nb B B Nb B B Nb B B Nb B B Nb B B Nb B B Nb B B Nb B B Nb B B Nb B B Nb B B Nb B B Nb B B Nb B B Nb B B Nb B B Nb B B Nb B B Nb B B Nb B B Nb B B Nb B B Nb B B Nb B B Nb B B Nb B B Nb B B Nb B B Nb B B Nb B B Nb B B Nb B B Nb B", "substrate_atoms": 120, "positions_from_the_learned_potential_A": [[-1.99, 3.97, 6.56], [-3.97, 5.95, 7.69], [-3.96, 3.97, 9.02], [-1.98, 5.95, 9.02], [-1.98, 3.97, 10.36], [-3.97, 5.95, 11.45], [-1.98, 3.97, 13.32], [-3.97, 5.95, 14.41], [-3.97, 3.97, 15.76], [-1.98, 5.95, 15.76], [-1.98, 3.97, 17.11], [-3.97, 5.95, 18.2], [-1.98, 3.97, 20.08], [-3.97, 5.95, 21.16], [-3.97, 3.97, 22.51], [-1.98, 5.95, 22.51], [-1.98, 3.97, 23.87], [-3.97, 5.95, 24.95], [-1.98, 3.97, 26.83], [-3.97, 5.97, 27.88], [-3.97, 3.94, 29.26], [-2.01, 5.97, 29.25], [-1.98, 3.99, 30.55], [-4.12, 5.94, 31.55], [-1.99, 7.94, 6.56], [-3.97, 9.92, 7.69], [-3.96, 7.93, 9.02], [-1.98, 9.92, 9.02], [-1.98, 7.94, 10.36], [-3.97, 9.92, 11.45], [-1.98, 7.93, 13.32], [-3.97, 9.92, 14.41], [-3.97, 7.93, 15.76], [-1.98, 9.92, 15.76], [-1.98, 7.93, 17.11], [-3.97, 9.92, 18.2], [-1.98, 7.93, 20.08], [-3.97, 9.92, 21.16], [-3.97, 7.93, 22.51], [-1.98, 9.92, 22.51], [-1.98, 7.93, 23.87], [-3.97, 9.92, 24.95], [-1.98, 7.93, 26.83], [-3.94, 9.89, 27.86], [-3.95, 7.97, 29.32], [-1.96, 9.91, 29.35], [-1.94, 7.9, 30.61], [-3.87, 10.17, 31.9], [-5.96, 3.97, 6.56], [-0.0, 1.98, 7.69], [-7.93, 3.97, 9.02], [-5.95, 5.95, 9.02], [-5.95, 3.97, 10.36], [0.0, 1.98, 11.45], [-5.95, 3.97, 13.32], [0.0, 1.98, 14.41], [0.0, 0.0, 15.76], [-5.95, 5.95, 15.76], [-5.95, 3.97, 17.11], [0.0, 1.98, 18.2], [-5.95, 3.97, 20.08], [0.0, 1.98, 21.16], [0.0, 0.0, 22.51], [-5.95, 5.95, 22.51], [-5.95, 3.97, 23.87], [0.0, 1.98, 24.95], [-5.95, 3.97, 26.83], [-0.01, 2.0, 27.84], [-3.94, 11.89, 29.23], [-5.99, 5.97, 29.21], [-5.96, 4.02, 30.5], [-0.14, 1.99, 31.62], [1.98, 3.97, 6.56], [-0.0, 5.95, 7.69], [0.0, 3.97, 9.02], [1.99, 5.95, 9.02], [1.98, 3.97, 10.36], [0.0, 5.95, 11.45], [1.98, 3.97, 13.32], [0.0, 5.95, 14.41], [0.0, 3.97, 15.76], [1.98, 5.95, 15.76], [1.98, 3.97, 17.11], [0.0, 5.95, 18.2], [1.98, 3.97, 20.08], [0.0, 5.95, 21.16], [0.0, 3.97, 22.51], [1.98, 5.95, 22.51], [1.98, 3.97, 23.87], [0.0, 5.95, 24.95], [1.98, 3.97, 26.83], [-0.0, 5.94, 27.87], [-0.01, 3.96, 29.23], [2.03, 5.93, 29.25], [1.96, 3.95, 30.58], [0.02, 5.92, 31.52], [1.98, 7.94, 6.56], [-0.0, 9.92, 7.69], [0.0, 7.93, 9.02], [-1.98, 1.98, 9.02], [1.98, 7.94, 10.36], [-3.97, 1.98, 11.45], [1.98, 7.93, 13.32], [-3.97, 1.98, 14.41], [0.0, 7.93, 15.76], [-1.98, 1.98, 15.76], [1.98, 7.93, 17.11], [-3.97, 1.98, 18.2], [1.98, 7.93, 20.08], [-3.97, 1.98, 21.16], [0.0, 7.93, 22.51], [-1.98, 1.98, 22.51], [1.98, 7.93, 23.87], [-3.97, 1.98, 24.95], [1.98, 7.93, 26.83], [-0.01, 9.92, 27.86], [-0.0, 7.93, 29.24], [-2.0, 1.99, 29.24], [2.01, 7.91, 30.44], [0.24, 9.72, 31.78], [-3.02, 4.93, 44.64], [-5.31, 4.43, 44.26], [-3.09, 3.32, 44.19], [-2.1, 2.82, 42.61], [-3.14, 4.99, 42.25], [-0.92, 3.88, 41.91], [-4.54, 4.04, 40.51], [-2.3, 2.92, 40.16], [-3.39, 5.12, 39.81], [-2.35, 4.6, 38.41], [-4.76, 4.15, 38.06], [-2.53, 3.03, 37.7], [-4.85, 5.84, 36.33], [-2.62, 4.73, 35.97], [-5.0, 4.27, 35.62], [-4.02, 3.79, 34.13], [-5.04, 5.96, 33.94], [-2.76, 4.79, 33.59], [-4.35, 2.29, 44.64], [-2.67, 9.72, 44.26], [-0.45, 8.61, 44.19], [0.54, 8.11, 42.61], [-4.46, 2.35, 42.25], [-2.24, 1.24, 41.91], [-1.89, 9.33, 40.51], [0.35, 8.21, 40.16], [-4.72, 2.47, 39.81], [-3.67, 1.95, 38.41], [-2.12, 9.44, 38.07], [0.11, 8.32, 37.7], [-6.17, 3.21, 36.33], [-3.93, 2.09, 35.95], [-2.37, 9.57, 35.64], [-1.42, 9.08, 34.19], [-6.43, 3.33, 33.98], [-4.28, 2.24, 33.53], [0.28, 1.63, 44.64], [-2.01, 1.12, 44.26], [-7.72, 3.98, 44.19], [-6.73, 3.48, 42.61], [0.16, 1.69, 42.25], [-5.55, 4.54, 41.91], [-1.23, 0.73, 40.51], [-6.93, 3.58, 40.16], [-0.09, 1.81, 39.81], [-6.98, 5.26, 38.41], [-1.47, 0.85, 38.05], [-7.16, 3.7, 37.71], [-1.54, 2.53, 36.29], [0.69, 1.42, 35.97], [-1.7, 0.95, 35.58], [-0.7, 0.47, 34.14], [-1.7, 2.67, 33.94], [0.48, 1.53, 33.45], [-1.7, 7.58, 44.64], [-3.99, 7.07, 44.26], [-1.77, 5.96, 44.19], [-0.78, 5.46, 42.61], [-1.82, 7.64, 42.25], [0.4, 6.53, 41.91], [-3.22, 6.68, 40.51], [-0.98, 5.56, 40.16], [-2.07, 7.76, 39.81], [-1.03, 7.24, 38.41], [-3.44, 6.8, 38.07], [-1.21, 5.68, 37.71], [-3.53, 8.49, 36.33], [-1.31, 7.38, 35.95], [-3.68, 6.9, 35.63], [-2.68, 6.41, 34.15], [-3.76, 8.6, 33.98], [-1.58, 7.54, 33.57], [2.93, 6.92, 44.64], [0.64, 6.41, 44.26], [-5.08, 9.27, 44.19], [-4.09, 8.77, 42.61], [2.81, 6.98, 42.25], [-2.9, 9.83, 41.91], [1.41, 6.02, 40.51], [-4.28, 8.87, 40.16], [2.56, 7.1, 39.81], [-4.33, 10.55, 38.41], [1.18, 6.14, 38.05], [-4.52, 8.98, 37.72], [1.1, 7.83, 36.29], [3.33, 6.71, 35.97], [0.95, 6.26, 35.59], [1.93, 5.75, 34.14], [0.81, 7.96, 33.88], [3.03, 6.86, 33.5], [1.6, 4.27, 44.64], [-0.69, 3.77, 44.26], [-6.4, 6.62, 44.19], [-5.41, 6.13, 42.61], [1.49, 4.33, 42.25], [-4.23, 7.19, 41.91], [0.09, 3.38, 40.51], [-5.6, 6.22, 40.16], [1.23, 4.46, 39.81], [-5.66, 7.9, 38.41], [-0.14, 3.49, 38.05], [-5.84, 6.34, 37.72], [-0.22, 5.19, 36.31], [2.01, 4.06, 35.96], [-0.36, 3.61, 35.6], [0.66, 3.11, 34.16], [-0.47, 5.32, 33.91], [1.84, 4.16, 33.56]], "relaxed_positions_A": [[-1.99, 3.97, 6.56], [-3.97, 5.95, 7.69], [-3.96, 3.97, 9.02], [-1.98, 5.95, 9.02], [-1.98, 3.97, 10.36], [-3.97, 5.95, 11.45], [-1.98, 3.97, 13.32], [-3.97, 5.95, 14.41], [-3.97, 3.97, 15.76], [-1.98, 5.95, 15.76], [-1.98, 3.97, 17.11], [-3.97, 5.95, 18.2], [-1.98, 3.97, 20.08], [-3.97, 5.95, 21.16], [-3.97, 3.97, 22.51], [-1.98, 5.95, 22.51], [-1.98, 3.97, 23.87], [-3.97, 5.95, 24.95], [-1.98, 3.97, 26.83], [-3.98, 5.97, 27.88], [-3.98, 3.97, 29.21], [-2.01, 5.98, 29.25], [-2.0, 4.01, 30.56], [-4.1, 5.92, 31.58], [-1.99, 7.94, 6.56], [-3.97, 9.92, 7.69], [-3.96, 7.93, 9.02], [-1.98, 9.92, 9.02], [-1.98, 7.94, 10.36], [-3.97, 9.92, 11.45], [-1.98, 7.93, 13.32], [-3.97, 9.92, 14.41], [-3.97, 7.93, 15.76], [-1.98, 9.92, 15.76], [-1.98, 7.93, 17.11], [-3.97, 9.92, 18.2], [-1.98, 7.93, 20.08], [-3.97, 9.92, 21.16], [-3.97, 7.93, 22.51], [-1.98, 9.92, 22.51], [-1.98, 7.93, 23.87], [-3.97, 9.92, 24.95], [-1.98, 7.93, 26.83], [-3.96, 9.91, 27.88], [-3.96, 7.99, 29.34], [-2.0, 9.91, 29.29], [-1.97, 7.91, 30.63], [-3.8, 10.16, 31.99], [-5.96, 3.97, 6.56], [-0.0, 1.98, 7.69], [-7.93, 3.97, 9.02], [-5.95, 5.95, 9.02], [-5.95, 3.97, 10.36], [0.0, 1.98, 11.45], [-5.95, 3.97, 13.32], [0.0, 1.98, 14.41], [0.0, 0.0, 15.76], [-5.95, 5.95, 15.76], [-5.95, 3.97, 17.11], [0.0, 1.98, 18.2], [-5.95, 3.97, 20.08], [0.0, 1.98, 21.16], [0.0, 0.0, 22.51], [-5.95, 5.95, 22.51], [-5.95, 3.97, 23.87], [0.0, 1.98, 24.95], [-5.95, 3.97, 26.83], [-0.02, 1.99, 27.85], [-3.98, 11.89, 29.26], [-6.0, 5.98, 29.22], [-5.94, 4.01, 30.53], [-0.16, 1.98, 31.69], [1.98, 3.97, 6.56], [-0.0, 5.95, 7.69], [0.0, 3.97, 9.02], [1.99, 5.95, 9.02], [1.98, 3.97, 10.36], [0.0, 5.95, 11.45], [1.98, 3.97, 13.32], [0.0, 5.95, 14.41], [0.0, 3.97, 15.76], [1.98, 5.95, 15.76], [1.98, 3.97, 17.11], [0.0, 5.95, 18.2], [1.98, 3.97, 20.08], [0.0, 5.95, 21.16], [0.0, 3.97, 22.51], [1.98, 5.95, 22.51], [1.98, 3.97, 23.87], [0.0, 5.95, 24.95], [1.98, 3.97, 26.83], [0.0, 5.94, 27.88], [-0.01, 3.95, 29.23], [2.02, 5.94, 29.29], [1.95, 3.95, 30.62], [0.03, 5.88, 31.57], [1.98, 7.94, 6.56], [-0.0, 9.92, 7.69], [0.0, 7.93, 9.02], [-1.98, 1.98, 9.02], [1.98, 7.94, 10.36], [-3.97, 1.98, 11.45], [1.98, 7.93, 13.32], [-3.97, 1.98, 14.41], [0.0, 7.93, 15.76], [-1.98, 1.98, 15.76], [1.98, 7.93, 17.11], [-3.97, 1.98, 18.2], [1.98, 7.93, 20.08], [-3.97, 1.98, 21.16], [0.0, 7.93, 22.51], [-1.98, 1.98, 22.51], [1.98, 7.93, 23.87], [-3.97, 1.98, 24.95], [1.98, 7.93, 26.83], [-0.01, 9.92, 27.86], [-0.02, 7.94, 29.27], [-2.01, 1.99, 29.25], [1.98, 7.94, 30.53], [0.0, 9.96, 31.66], [-3.05, 4.94, 44.75], [-5.34, 4.44, 44.37], [-3.12, 3.33, 44.3], [-2.13, 2.83, 42.73], [-3.17, 5.0, 42.37], [-0.95, 3.89, 42.03], [-4.56, 4.05, 40.63], [-2.32, 2.93, 40.28], [-3.42, 5.13, 39.93], [-2.38, 4.61, 38.52], [-4.76, 4.15, 38.2], [-2.54, 3.03, 37.83], [-4.81, 5.82, 36.43], [-2.56, 4.7, 36.1], [-4.95, 4.24, 35.71], [-3.93, 3.74, 34.24], [-4.98, 5.91, 34.01], [-2.69, 4.75, 33.71], [-4.37, 2.3, 44.75], [-2.7, 9.73, 44.37], [-0.48, 8.62, 44.3], [0.51, 8.12, 42.73], [-4.49, 2.36, 42.37], [-2.27, 1.25, 42.03], [-1.92, 9.34, 40.63], [0.32, 8.22, 40.28], [-4.74, 2.48, 39.93], [-3.7, 1.96, 38.52], [-2.15, 9.45, 38.18], [0.1, 8.32, 37.82], [-6.12, 3.18, 36.44], [-3.88, 2.07, 36.12], [-2.31, 9.54, 35.74], [-1.3, 9.05, 34.28], [-6.36, 3.28, 34.09], [-4.13, 2.18, 33.58], [0.25, 1.64, 44.75], [-2.03, 1.13, 44.37], [-7.75, 3.99, 44.3], [-6.76, 3.49, 42.73], [0.14, 1.7, 42.37], [-5.58, 4.55, 42.03], [-1.26, 0.74, 40.63], [-6.95, 3.59, 40.28], [-0.12, 1.82, 39.93], [-7.01, 5.27, 38.52], [-1.48, 0.85, 38.19], [-7.17, 3.69, 37.82], [-1.49, 2.51, 36.44], [0.75, 1.39, 36.11], [-1.64, 0.93, 35.73], [-0.63, 0.44, 34.26], [-1.64, 2.61, 34.1], [0.52, 1.51, 33.53], [-1.73, 7.59, 44.75], [-4.02, 7.08, 44.37], [-1.8, 5.97, 44.3], [-0.81, 5.47, 42.73], [-1.85, 7.65, 42.37], [0.37, 6.54, 42.03], [-3.24, 6.69, 40.63], [-1.0, 5.57, 40.28], [-2.1, 7.77, 39.93], [-1.06, 7.25, 38.52], [-3.47, 6.81, 38.19], [-1.21, 5.68, 37.83], [-3.5, 8.47, 36.43], [-1.31, 7.36, 36.06], [-3.64, 6.87, 35.73], [-2.61, 6.37, 34.24], [-3.68, 8.57, 34.09], [-1.48, 7.49, 33.68], [2.9, 6.93, 44.75], [0.61, 6.42, 44.37], [-5.1, 9.28, 44.3], [-4.11, 8.78, 42.73], [2.78, 6.99, 42.37], [-2.93, 9.84, 42.03], [1.39, 6.03, 40.63], [-4.31, 8.88, 40.28], [2.53, 7.11, 39.93], [-4.36, 10.56, 38.52], [1.16, 6.14, 38.18], [-4.53, 8.98, 37.82], [1.14, 7.81, 36.43], [3.37, 6.69, 36.09], [0.99, 6.23, 35.72], [1.98, 5.72, 34.26], [0.91, 7.9, 34.11], [3.07, 6.83, 33.61], [1.58, 4.28, 44.75], [-0.71, 3.78, 44.37], [-6.43, 6.63, 44.3], [-5.44, 6.14, 42.73], [1.46, 4.34, 42.37], [-4.25, 7.2, 42.03], [0.06, 3.39, 40.63], [-5.63, 6.23, 40.28], [1.21, 4.47, 39.93], [-5.68, 7.91, 38.52], [-0.15, 3.5, 38.18], [-5.84, 6.34, 37.83], [-0.19, 5.17, 36.43], [2.06, 4.03, 36.05], [-0.31, 3.58, 35.72], [0.72, 3.07, 34.26], [-0.4, 5.3, 34.02], [1.9, 4.13, 33.67]], "largest_force_eV_per_A": 0.038}, "notes_on_the_results": {"warnings": ["The Fermi level has reached r²SCAN's own conduction band, whose carriers hold it back, so the barriers are less sure. The edges are read just behind the relaxed atoms.", "A negative barrier's size isn't reliable, since the edges were corrected after the charge had settled, and the k-mesh misses the band's extremum. It means that there is little or no barrier, and that the other is about the gap."]}, "run_times": ["structure search with the learned potential PET-MAD and D3 (228 atoms): 246 s on 16 vCPUs (AMD EPYC).", "r²SCAN+rVV10 potentials and edges of a bulk crystal in our DFT code (6 atoms): 9 s on 16 vCPUs (Intel Xeon).", "HSE06 band edges of a bulk crystal in our DFT code (6 atoms): 6 s on 16 vCPUs (AMD EPYC).", "r²SCAN+rVV10 relaxation of a slab in our DFT code, 3 runs (108 to 228 atoms): 67 to 978 s each on 16 vCPUs (AMD EPYC).", "r²SCAN+rVV10 single point of a slab in our DFT code (228 atoms): 333 s on 60 vCPUs (Intel Xeon).", "r²SCAN+rVV10 single point of a slab in our DFT code, 2 runs (108 to 120 atoms): 61 to 172 s each on 16 vCPUs (AMD EPYC)."]}